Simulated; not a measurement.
{"property": "cleavage with guests", "host": "CoSi2", "host_structure": "fluorite-type", "plane": "(1 1 1)", "guest": "Ni on Co sites", "coverage": "2.05 per nm², which is 1 in 4 of the plane's own cells", "series": ["The cleavage of fluorite-type CoSi2 on (1 1 1), with guests on Co sites, 1 in 4 cells", "The cleavage of fluorite-type CoSi2 on (1 1 1), with Ni on Co sites"], "definition": "The guests lie in an ordered sheet at the cut. The work of separation is the energy to part the crystal at a cut, per unit area, and so is the sum of the two new faces' energies. The rigid one moves the two sides apart with no atom relaxed, and the traction is its slope with the opening. The relaxed work's change for each guest is the guest's energy on the new face less that in the crystal, which is the segregation energy in Rice and Wang's theory of embrittlement. A negative one weakens the crystal. The number of guests is fixed, as in a fast fracture, and every cell is neutral. The relaxed work takes them from their lowest form in the crystal to their lowest on a face, and the rigid one parts the crystal as it has relaxed around them. The rigid values are those of one cut. The cut one layer further along, or one that leaves the guests on the other half, can be weaker. Other defects of the same atoms in the crystal, such as an interstitial guest beside a vacancy, weren't searched, and may be lower. The z axis is the plane's normal, so a slab's upper face is (1 1 1).", "method": "r²SCAN in VASP 6.6.1 (a patched build), on 48 sites that are 12.3 Å thick, in a cell of 7.51 × 7.51 Å at 60°, with about 12.5 Å of vacuum once they're apart. The learned potential PET-MAD ranked the plane's cuts, of which r²SCAN's lowest was taken, and searched the clean faces for a reconstruction in this cell. It then relaxed the guest from the faces' outermost Co sites, and from each sort of Co site in the crystal, in 22 relaxations. r²SCAN relaxed the lowest forms, and every value and structure here is DFT's. In the crystal the plane's lattice and the cell's lean were held, and its height relaxed on the coarser mesh, so the traction at no opening isn't quite zero. Moments were tried with the guest in the crystal and on a face. In the guest's relaxations, the host's own atoms were given moments only on a face whose clean form has some. Proposed forms in which a layer peels off were left out, since in a metastable crystal they begin another phase. So were clean faces on which the search's heat or hard shakes had put an atom on another element's site, or sunk one metal below another, which takes diffusion. The slab's middle, with 16 of its atoms, was held as in the crystal. The rest was relaxed on 12 k-points, and the energy is on 36 k-points, with Methfessel–Paxton smearing of 0.2 eV and, where its faces differ, a dipole correction. A relaxation had that only if the slab has a gap and its two vacuum levels differ by over 1 eV. The closed cell has the same points in the plane, and its cut was opened by lengthening its third vector, with fewer points along that as it opens, which can move the curve's tail by up to 3% of the work. All values are from plane waves to 600 eV and the PAW datasets Co_sv_GW, Si and Ni_sv_GW. Stresses were corrected for the basis's Pulay stress. Moments, parallel on each face, were tried on any d elements among the atoms that lose bonds. A magnetic state is given if it's over 4 meV lower, so where moments are just setting in, a traction can be too high by a few per cent of the peak. PBEsol, RPBE and r²SCAN+rVV10 repeated the key energies, and the traction at r²SCAN's peak, as single points on its structures, strained to their own lattices, but for r²SCAN+rVV10, which is on r²SCAN's. The other functionals had the starting moments of r²SCAN's magnetic states, and tried no others. Bader's charges are from critic2. Neighbours are listed out to 2.81 Å, or to 1.22 times the nearest one's distance if that is more, and gaps are those on the k-mesh. There is no spin–orbit coupling, zero-point motion or temperature.", "known_errors": "Values of this sort haven't been checked against measurements. In a few tests, a finer k-mesh, a thicker slab or single points in a second code, our DFT code, moved a guest's change in the relaxed work by about 0.01 eV, or under 1% of its cell's work. A harder search of 9 random cases moved none by over 0.01 eV. Those forms are included, but a face, or a guest on a site, may have a lower one too. The changes in the rigid work and the traction depend far more on the guest's form, and on how it lies to the cut: with N in AlN, two equally low forms give the first as 0.0 and −1.0 eV. ", "change_in_the_relaxed_work_eV_per_guest": {"r2SCAN": -0.11, "PBEsol": -0.11, "RPBE": -0.11, "r2SCAN+rVV10": -0.11}, "agreement_on_that_change": "The methods agree on the sign. They span 0 eV, or 0% of their mean size.", "change_in_the_relaxed_work_percent": {"r2SCAN": -1.1, "PBEsol": -1.1, "RPBE": -1.4, "r2SCAN+rVV10": -0.9}, "change_in_the_rigid_work_eV_per_guest": {"r2SCAN": -0.22, "PBEsol": -0.21, "RPBE": -0.21, "r2SCAN+rVV10": -0.22}, "change_in_the_peak_traction_percent": {"r2SCAN": -1.1, "PBEsol": -1.1, "RPBE": -0.9, "r2SCAN+rVV10": -1.6}, "agreement_on_the_traction's_change": "A method is within 1.5 percentage points of zero, so the sign is unsure. The methods span 0.7 percentage points, or 60% of their mean size.", "relaxed_work_of_separation_J_per_m2": {"with_guests": {"r2SCAN": 3.32, "PBEsol": 3.38, "RPBE": 2.59, "r2SCAN+rVV10": 3.81}, "clean": {"r2SCAN": 3.36, "PBEsol": 3.42, "RPBE": 2.63, "r2SCAN+rVV10": 3.84}}, "peak_traction_GPa": {"with_guests": {"r2SCAN": 30.4, "PBEsol": 28.8, "RPBE": 24.9, "r2SCAN+rVV10": 31.3}, "clean": {"r2SCAN": 30.7, "PBEsol": 29.2, "RPBE": 25.2, "r2SCAN+rVV10": 31.8}}, "cut": {"bonds_broken_in_the_cell": "8 Co–Si of 2.30 Å, 12 Si–Si of 2.66 Å", "outermost_atoms": "4 Si on both faces", "gap_between_its_atomic_planes_ang": 1.53}, "perfect_crystal_r2SCAN": {"space_group": "Fm-3m (225)", "conventional_cell_to_which_the_indices_refer": {"a_ang": 5.313}, "atoms": [{"element": "Si", "neighbours_ang": "4 Co at 2.300, 6 Si at 2.656", "bader_charge_e": 0.61}, {"element": "Co", "neighbours_ang": "8 Si at 2.300", "bader_charge_e": -1.22}]}, "guest_in_the_crystal_r2SCAN": {"distance_from_the_cut's_middle_ang": 1.54, "neighbours_ang": "8 Si at 2.325", "bader_charge_e": -1.2, "expansion_along_the_normal_ang": -0.02, "starts_on_the_coarser_mesh": [{"start": "one of the search's", "ended": "as the one given"}], "structure": {"cell_ang": [[7.513, 0.0, 0.0], [3.757, 6.507, 0.0], [-3.757, -2.169, 12.251]], "atoms_ang": ["Si 0.000 0.000 0.797", "Co 1.876 1.083 1.527", "Si -1.880 -1.085 2.296", "Si 1.879 1.085 3.833", "Co 3.757 2.169 4.594", "Si 0.000 0.000 5.349", "Si 3.757 2.169 6.896", "Co 5.637 3.255 7.661", "Si 1.877 1.084 8.410", "Si 5.614 3.241 9.952", "Si 3.757 2.169 11.487", "Si 1.877 3.254 0.778", "Co 3.757 4.340 1.527", "Si 0.000 2.170 2.296", "Si 3.757 4.337 3.833", "Co 5.635 5.422 4.594", "Si 1.879 3.253 5.355", "Si 5.634 5.423 6.892", "Co 7.513 6.504 7.661", "Si 3.757 4.339 8.410", "Si 7.513 6.531 9.952", "Co 9.392 7.591 10.720", "Si 5.614 5.434 11.487", "Si 3.757 -0.002 0.778", "Co 5.637 1.083 1.527", "Si 1.880 -1.085 2.296", "Si 5.634 1.085 3.833", "Co 7.513 2.169 4.594", "Si 3.757 0.001 5.355", "Si 7.513 2.167 6.892", "Co 9.390 3.255 7.661", "Si 5.636 1.084 8.410", "Si 9.413 3.241 9.952", "Co 11.270 4.338 10.720", "Si 7.513 2.145 11.487", "Si 5.636 3.254 0.778", "Co 7.513 4.338 1.533", "Si 3.757 2.169 2.293", "Si 7.513 4.338 3.839", "Co 9.392 5.422 4.594", "Si 5.634 3.253 5.355", "Si 9.393 5.423 6.892", "Co 11.270 6.507 7.655", "Si 7.513 4.338 8.391", "Si 11.270 6.507 9.952", "Co 13.148 7.591 10.720", "Si 9.413 5.434 11.487", "Ni 7.513 4.338 10.720"]}}, "guest_on_a_face_r2SCAN": {"face": "upper", "height_over_the_host's_outermost_atom_ang": -0.66, "neighbours_ang": "3 Si at 2.303, 3 Si at 2.317, 1 Si at 2.335", "bader_charge_e": -1.0, "work_function_eV": 5.18, "starts_on_the_coarser_mesh": [{"start": "one of the search's", "ended": "as the one given"}], "structure": {"cell_ang": [[7.513, 0.0, 0.0], [3.757, 6.507, 0.0], [0.0, 0.0, 23.2]], "atoms_ang": ["Si 0.001 -0.001 6.383", "Co 1.879 1.084 7.030", "Si -1.877 -1.085 7.786", "Si 1.879 1.084 9.328", "Co 3.757 2.168 10.084", "Si 0.001 -0.001 10.851", "Si 3.757 2.168 12.385", "Co 5.636 3.253 13.151", "Si 1.881 1.085 13.911", "Si 5.623 3.245 15.446", "Si 3.757 2.168 16.864", "Si 1.878 3.253 6.384", "Co 3.757 4.337 7.030", "Si 0.001 2.168 7.786", "Si 3.757 4.337 9.328", "Co 5.636 5.422 10.084", "Si 1.879 3.253 10.851", "Si 5.636 5.422 12.385", "Co 7.514 6.506 13.151", "Si 3.757 4.335 13.911", "Si 7.514 6.521 15.446", "Co 9.388 7.593 16.210", "Si 5.603 5.441 16.878", "Si 3.757 -0.001 6.384", "Co 5.636 1.084 7.030", "Si 1.879 -1.085 7.786", "Si 5.635 1.084 9.328", "Co 7.514 2.168 10.084", "Si 3.757 -0.001 10.851", "Si 7.514 2.168 12.385", "Co 9.392 3.253 13.151", "Si 5.633 1.085 13.911", "Si 9.405 3.245 15.446", "Co 11.271 4.332 16.210", "Si 7.514 2.130 16.878", "Si 5.636 3.253 6.384", "Co 7.514 4.337 7.037", "Si 3.757 2.168 7.789", "Si 7.514 4.337 9.333", "Co 9.392 5.422 10.084", "Si 5.636 3.253 10.851", "Si 9.392 5.422 12.385", "Co 11.271 6.506 13.151", "Si 7.514 4.337 13.886", "Si 11.271 6.506 15.440", "Co 13.153 7.593 16.210", "Si 9.425 5.441 16.878", "Ni 7.514 4.337 16.221"]}}, "clean_slab_r2SCAN": {"work_function_eV": 5.18, "largest_move_from_the_crystal's_sites_ang": 0.13}, "rigid_opening_with_guests_r2SCAN": {"columns": ["opening_ang", "energy_J_per_m2", "traction_GPa"], "rows": ["0 | 0.0 | 0.28", "0.25 | 0.41 | 26.9", "0.45 | 0.997 | 30.4", "0.65 | 1.575 | 27.5", "0.9 | 2.188 | 21.7", "1.4 | 2.933 | 8.56", "2.2 | 3.244 | 1.99", "apart | 3.411 | –"]}, "rigid_opening_clean_r2SCAN": {"columns": ["opening_ang", "energy_J_per_m2", "traction_GPa"], "rows": ["0 | 0.0 | 0.26", "0.25 | 0.413 | 27.4", "0.45 | 1.008 | 30.7", "0.65 | 1.592 | 27.8", "0.9 | 2.206 | 21.7", "1.4 | 2.965 | 8.74", "2.2 | 3.303 | 2.13", "apart | 3.483 | –"]}, "run_times": ["r²SCAN relaxation of the crystal, in VASP (3 atoms): 308 s on 16 vCPUs (AMD EPYC).", "a search of cuts and their faces on the learned potential PET-MAD (12 atoms): 137 s on 16 vCPUs (AMD EPYC).", "r²SCAN relaxation of a slab, in VASP (12 atoms): 351 s on 16 vCPUs (AMD EPYC).", "r²SCAN trial of moments, in VASP (12 atoms): 298 s on 16 vCPUs (AMD EPYC).", "r²SCAN relaxation of a slab, from a shake, in VASP (12 atoms): 1,042 s on 16 vCPUs (AMD EPYC).", "a search of faces in a wider cell on the learned potential PET-MAD (48 atoms): 254 s on 16 vCPUs (Intel Xeon).", "r²SCAN relaxation of a slab, in VASP, 2 runs (48 atoms): 538 to 1,719 s each on 32 vCPUs (AMD EPYC, Intel Xeon).", "r²SCAN trial of moments, in VASP, 3 runs (48 atoms): 1,509 to 1,985 s each on 32 vCPUs (AMD EPYC, Intel Xeon).", "r²SCAN relaxation of a slab, from a shake, in VASP (48 atoms): 2,928 s on 32 vCPUs (AMD EPYC).", "a search of a guest's sites on the learned potential PET-MAD (48 atoms): 87 s on 16 vCPUs (AMD EPYC).", "r²SCAN single point of the closed cell, in VASP, 3 runs (48 atoms): 535 to 895 s each on 32 vCPUs (AMD EPYC, Intel Xeon).", "r²SCAN single point of a slab, in VASP, 4 runs (48 atoms): 1,134 to 3,533 s each on 32 vCPUs (AMD EPYC, Intel Xeon).", "r²SCAN single point of a partly opened cut, in VASP, 12 runs (48 atoms): 600 to 1,567 s each on 32 vCPUs (AMD EPYC, Intel Xeon).", "PBEsol relaxation of the crystal, in VASP (3 atoms): 21 s on 16 vCPUs (AMD EPYC).", "PBEsol single point of the closed cell, in VASP, 2 runs (48 atoms): 400 to 426 s each on 32 vCPUs (AMD EPYC).", "PBEsol single point of a slab, in VASP, 4 runs (48 atoms): 569 to 840 s each on 32 vCPUs (AMD EPYC, Intel Xeon).", "PBEsol single point of a partly opened cut, in VASP, 2 runs (48 atoms): 433 to 1,114 s each on 32 vCPUs (AMD EPYC, Intel Xeon).", "RPBE relaxation of the crystal, in VASP (3 atoms): 29 s on 16 vCPUs (AMD EPYC).", "RPBE single point of the closed cell, in VASP, 2 runs (48 atoms): 518 to 679 s each on 32 vCPUs (AMD EPYC, Intel Xeon).", "RPBE single point of a slab, in VASP, 4 runs (48 atoms): 568 to 930 s each on 32 vCPUs (AMD EPYC).", "RPBE single point of a partly opened cut, in VASP, 2 runs (48 atoms): 501 to 511 s each on 32 vCPUs (AMD EPYC).", "r²SCAN+rVV10 single point of the closed cell, in VASP, 2 runs (48 atoms): 917 to 1,139 s each on 32 vCPUs (AMD EPYC).", "r²SCAN+rVV10 single point of a slab, in VASP, 4 runs (48 atoms): 1,374 to 2,927 s each on 32 vCPUs (AMD EPYC, Intel Xeon).", "r²SCAN+rVV10 single point of a partly opened cut, in VASP, 2 runs (48 atoms): 949 to 1,111 s each on 32 vCPUs (AMD EPYC).", "r²SCAN relaxation of the crystal with its guest, in VASP (48 atoms): 1,165 s on 32 vCPUs (AMD EPYC)."]}